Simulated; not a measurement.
{"formula": "RaHfTeO6", "space_group": "P-31c", "property": "band gap", "method": {"name": "HSE06, without phonons or spin–orbit coupling, but for the values that name the coupling", "program": "dft", "known_error": "In our tests on crystals other than halides to which it gave 4 to 6 eV, HSE06 missed 14 measured band gaps by 0.4 eV on average, nearly always too narrow, and 28 edges of absorption by as much, either way."}, "notes": ["The change that spin–orbit coupling makes to the gap is from HSE06 made self-consistent with it.", "The remaining notes are on the crystal's structure and ground state.", "Nearly all the compounds of Ra from which the hull is built are copies of like elements' compounds, so a missing competing phase is likelier than usual."], "values": {"band_gap_eV": 4.44, "gap_type": "direct", "valence_top_at": "Γ", "conduction_bottom_at": "Γ", "least_direct_gap_eV": 4.44, "band_gap_with_spin_orbit_eV": 4.37, "least_direct_gap_with_spin_orbit_eV": 4.37}, "structure": {"cell": {"a": 5.436, "c": 11.746}, "sites": [["Ra", "2b", 0, 0, 0], ["Hf", "2c", "1/3", "2/3", 0.25], ["Te", "2d", "2/3", "1/3", 0.25], ["O", "12i", 0.021, 0.4006, 0.6555]], "relaxed_in": "r²SCAN", "starting_structure": "a guess, made by putting other elements into another crystal's structure, with its cell estimated from like compounds, by learned potentials and a fit to DFT's volumes"}, "ground_state": {"method": "r²SCAN", "program": "dft", "energy_above_hull_meV_per_atom": 0, "band_gap_eV": 3.35, "band_gap_with_spin_orbit_eV": 3.3, "magnetic_order": "none"}, "run_times": {"this_property": ["HSE06 single point, 2 runs (18 atoms): 18 s (32 k-points) and 19 s (12 k-points) on 16 vCPUs.", "HSE06+SOC single point (18 atoms, 12 k-points): 2.5 min on 32 vCPUs (Intel Xeon).", "Together these used 91 vCPU-minutes."]}}